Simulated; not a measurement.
{"material": "amorphous Si₅₁La₃₆Al₁₃ oxynitride with 21% N", "family": "silicate, aluminate and oxynitride glasses", "design": {"Al": 13, "Mg": 0, "Sr": 0, "La": 36, "Y": 0, "Sc": 0, "Ta": 0, "Ti": 0, "nitrogen": 21}, "nominal_atomic_percent": {"Si": 19.7, "La": 13.91, "Al": 5.02, "O": 48.48, "N": 12.89}, "method": "One small cell of this glass, which a learned potential quenched from the melt. r²SCAN in the DFT code relaxed the atoms without spin, in a cell whose volume the potential had set, and HSE06 was run on the result. A gap lies between a cell's highest filled and lowest empty levels at Γ, so tail and defect states count. The formation energy is from the elements' crystals and O₂ and N₂ molecules, with no correction. The quench is many orders of magnitude faster than any real melt's, and the glass has no hydrogen or pores, so a deposited film may be denser or lighter. This composition may crystallise, unmix or lose nitrogen when it is really melted.", "check_against_measurements": "None of these values has been checked against measurements.", "atoms_in_the_cell": {"Al": 4, "La": 12, "N": 10, "O": 39, "Si": 15}, "shows_crystalline_order": false, "formation_energy_ev_per_atom": -2.89, "r2scan_gap_ev": 3.284, "hse06_gap_ev": 4.245, "relaxation": {"converged": true, "steps": 10, "energy_change_ev": -0.159, "largest_force_left_ev_per_angstrom": 0.032}, "structure_from_the_learned_potential": {"cubic_cell_side_angstrom": 10.401, "positions_angstrom": {"Al": [[2.103, 3.582, 7.089], [4.596, 6.364, 3.903], [8.683, 10.245, 10.292], [7.228, 8.099, 10.117]], "La": [[3.828, 4.849, 1.091], [10.298, 7.275, 10.231], [1.899, 0.321, 8.814], [2.565, 7.242, 7.256], [1.06, 7.008, 3.354], [3.94, 8.906, 1.733], [6.599, 8.336, 5.648], [7.852, 3.462, 4.921], [0.517, 0.272, 4.867], [6.477, 2.345, 1.501], [7.362, 6.48, 2.437], [4.891, 1.274, 6.785]], "N": [[0.583, 3.79, 8.295], [8.148, 8.615, 1.214], [9.113, 5.004, 6.441], [9.828, 0.041, 7.146], [7.573, 9.84, 3.868], [2.31, 0.314, 1.152], [4.915, 10.099, 4.865], [10.221, 9.755, 2.805], [0.697, 4.565, 3.06], [8.445, 8.793, 9.002]], "O": [[3.584, 7.593, 5.109], [1.804, 2.125, 3.058], [2.575, 9.716, 6.313], [5.952, 5.508, 8.054], [0.564, 8.227, 8.153], [3.255, 6.506, 2.667], [1.918, 2.798, 0.238], [6.367, 1.896, 3.914], [10.042, 2.401, 4.467], [8.244, 1.157, 9.204], [0.687, 6.844, 5.68], [5.751, 3.42, 6.452], [2.434, 9.411, 3.723], [4.481, 0.251, 8.865], [5.374, 5.823, 5.488], [1.435, 8.243, 1.301], [5.458, 0.213, 2.196], [2.763, 2.052, 7.568], [0.059, 10.045, 0.046], [1.71, 5.424, 10.174], [8.317, 4.044, 2.514], [5.414, 5.077, 2.803], [8.276, 0.75, 1.449], [7.299, 6.347, 10.206], [3.997, 2.602, 1.624], [5.535, 8.521, 10.139], [7.118, 0.477, 6.818], [9.674, 6.176, 1.744], [8.711, 6.639, 4.368], [5.929, 4.128, 10.31], [5.656, 7.7, 3.427], [5.011, 8.38, 7.474], [3.494, 4.825, 7.192], [8.278, 4.352, 8.914], [10.035, 3.917, 0.515], [1.835, 3.514, 5.366], [8.87, 7.822, 6.594], [8.768, 2.544, 7.075], [3.094, 8.54, 9.265]], "Si": [[4.614, 9.039, 8.885], [0.961, 3.979, 9.96], [8.499, 9.788, 2.439], [2.524, 1.915, 1.572], [6.865, 5.027, 9.328], [8.451, 0.994, 7.596], [3.451, 9.246, 4.985], [0.99, 3.242, 4.019], [9.512, 8.874, 7.712], [5.115, 4.865, 6.782], [0.893, 9.812, 1.472], [9.8, 4.551, 2.007], [9.351, 3.97, 7.719], [9.489, 6.477, 5.799], [6.081, 0.27, 3.716]]}}, "structure_relaxed_by_dft": {"cubic_cell_side_angstrom": 10.401, "positions_angstrom": {"Al": [[2.115, 3.56, 7.124], [4.607, 6.341, 3.853], [8.675, 10.241, 10.308], [7.196, 8.103, 10.085]], "La": [[3.859, 4.822, 1.036], [10.291, 7.333, 10.225], [1.874, 0.275, 8.754], [2.536, 7.218, 7.175], [1.128, 6.972, 3.295], [3.975, 8.966, 1.74], [6.579, 8.28, 5.624], [7.886, 3.528, 4.947], [0.441, 0.205, 4.861], [6.545, 2.369, 1.519], [7.374, 6.504, 2.402], [4.907, 1.258, 6.777]], "N": [[0.618, 3.801, 8.351], [8.121, 8.649, 1.176], [9.177, 5.032, 6.504], [9.828, 0.075, 7.204], [7.604, 9.792, 3.888], [2.303, 0.371, 1.142], [4.929, 10.086, 4.853], [10.212, 9.718, 2.765], [0.639, 4.551, 3.127], [8.444, 8.774, 8.989]], "O": [[3.549, 7.596, 5.061], [1.832, 2.147, 3.103], [2.577, 9.705, 6.301], [5.967, 5.514, 8.027], [0.541, 8.201, 8.091], [3.289, 6.517, 2.608], [2.027, 2.934, 0.326], [6.456, 1.884, 3.932], [10.063, 2.367, 4.515], [8.21, 1.161, 9.239], [0.637, 6.883, 5.58], [5.755, 3.422, 6.459], [2.44, 9.444, 3.703], [4.412, 0.2, 8.84], [5.316, 5.803, 5.473], [1.491, 8.282, 1.274], [5.53, 0.212, 2.201], [2.752, 2.022, 7.573], [0.058, 10.028, 0.03], [1.679, 5.472, 10.223], [8.298, 4.044, 2.507], [5.436, 5.08, 2.755], [8.291, 0.757, 1.476], [7.204, 6.347, 10.216], [4.053, 2.59, 1.707], [5.489, 8.513, 10.124], [7.119, 0.519, 6.85], [9.689, 6.155, 1.724], [8.527, 6.512, 4.448], [5.933, 4.072, 10.252], [5.644, 7.696, 3.396], [5.005, 8.349, 7.452], [3.494, 4.817, 7.237], [8.297, 4.392, 8.954], [10.054, 3.845, 0.558], [1.836, 3.554, 5.405], [8.866, 7.887, 6.513], [8.772, 2.583, 7.124], [3.051, 8.462, 9.191]], "Si": [[4.566, 8.991, 8.856], [0.977, 4.013, 10.022], [8.496, 9.783, 2.444], [2.562, 1.951, 1.625], [6.849, 5.025, 9.32], [8.443, 1.028, 7.632], [3.443, 9.257, 4.966], [0.992, 3.234, 4.067], [9.491, 8.885, 7.687], [5.105, 4.855, 6.78], [0.909, 9.83, 1.454], [9.791, 4.533, 2.02], [9.382, 3.99, 7.776], [9.459, 6.491, 5.792], [6.13, 0.27, 3.736]]}}, "run_times": ["a learned potential's quench at 7 K/ps in LAMMPS, 4 melts to a run, 4 runs (399 to 401 atoms): 3,533 to 4,432 s each on 4 vCPUs (AMD EPYC).", "a learned potential's quench of 6 small cells in LAMMPS (80 atoms): 250 s on 4 vCPUs (AMD EPYC).", "r²SCAN relaxation, 6 runs (78 to 83 atoms): 50 to 83 s each on 16 vCPUs (Intel Xeon).", "r²SCAN single point, 6 runs (78 to 83 atoms): 6 to 21 s each on 16 vCPUs (AMD EPYC, Intel Xeon).", "HSE06 single point, 6 runs (78 to 83 atoms): 15 to 74 s each on 16 vCPUs (AMD EPYC, Intel Xeon)."]}